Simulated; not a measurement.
{"formula": "Mn2CuAl3", "space_group": "P4/mmm", "property": "Bader charges", "method": {"name": "r²SCAN, with Bader's analysis of the density", "program": "our DFT code", "known_error": "In our tests on over 100 crystals, our DFT code's and VASP's mean charges of an element differed by 0.01 e in the median, and by about 0.3 e at most, in perchlorates, where our DFT code's match a calculation with all the electrons."}, "notes": ["Sites are numbered by element in the order of the structure's list, and are given only where an element's atoms differ by 0.05 e or more.", "A Bader charge is not an oxidation state: in a salt it's usually smaller, and in an alloy it also counts how the atoms share the space.", "Our own script averages the atoms' charges, and gives any maximum of the density on a bond between two like atoms of a non-metal or metalloid to those atoms.", "Electrons between the atoms, as in an electride, count as an atom's unless the density has a maximum there.", "The remaining notes are on the crystal's structure and ground state.", "r²SCAN can give a metal moments that are too large, or that the real one lacks, and can choose the wrong order.", "r²SCAN's large moments on Mn made several metals' volumes over 5% too large in our tests."], "values": {"mean_charges_e": {"Mn": -0.52, "Cu": -1.34, "Al": 0.8}, "charges_of_unlike_sites_e": {"Al1": 0.54, "Al2": 0.92}, "mean_basin_volumes_Å3": {"Mn": 15.6, "Cu": 17.4, "Al": 10.8}}, "structure": {"cell": {"a": 2.795, "c": 10.367}, "sites": [["Mn", "2g", 0, 0, 0.3284], ["Cu", "1a", 0, 0, 0], ["Al", "1d", 0.5, 0.5, 0.5], ["Al", "2h", 0.5, 0.5, 0.1598]], "relaxed_in": "r²SCAN", "starting_structure": "a guess, made by putting other elements into another crystal's structure, and relaxing or resizing it with learned potentials"}, "ground_state": {"method": "r²SCAN", "program": "our DFT code", "energy_above_hull_meV_per_atom": 2, "magnetic_order": "antiferromagnetic"}, "run_times": {"this_property": ["Our DFT code, r²SCAN single point with Bader charges (6 atoms, 1,176 k-points, spin-polarised): 81 s on 4 vCPUs (AMD EPYC)."]}}